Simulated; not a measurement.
{"material": "P6₃mc InN(11-20) on P4/nmm SnO(001)", "family": "junctions of semiconductors and insulators", "design": {"substrate": "SnO", "film": "InN", "fit": 1}, "method": "One abrupt interface between two stoichiometric slabs in vacuum, at 0 K, with the film strained to the substrate. Indices are on the axes of each space group's standard setting. Each crystal was relaxed beforehand in r²SCAN+rVV10 in VASP. The learned potential PET-MAD ranked its faces and endings, and with D3 chose the arrangement, and but for magnetic metals and some other magnets set the film's thinning and inner displacements and each slab's far face, which DFT holds as they are. r²SCAN+rVV10 in our DFT code (PAW, 480 eV, dipole correction) relaxed up to 6 Å on each side of the interface, and the same atoms of each slab alone, for up to three pairs of endings. The values are those of the pair with the highest work of separation less the cost of its two cuts, which is the potential's less what the bare slabs gain in DFT. Band edges are those of the unstrained bulk crystals in HSE06, plus any spin–orbit shift from r²SCAN in VASP, lined up by the atoms' potentials in each slab's middle, and followed to the interface along any field there.", "check_against_measurements": {"summary": "The valence offsets were compared with published measurements on 103 pairs, whatever face was measured, and the conduction offsets on 40, many of them derived from measured gaps. They were 0.91 and 0.93 eV off (root mean square). Half of the valence offsets were within 0.38 eV, but 19 missed by over 1 eV, and the worst by 3.9 eV. Sorted afterwards, those with a face that is said to be made neutral by a partly filled plane, or with a warning of a field, did no better than predicting no change, and those with a gap of over 6 eV were about 1.2 eV off. The work and the dipole are unchecked. About a fifth of the library was added after this comparison: most of its magnets, ordered alloys and semimetals, every crystal of over 24 atoms, and those with Pr, Nd or a noble gas.", "properties": {"valence offset": {"bar": "missed, with a mean error in a change of 0.92 eV, against a bar of 0.35 and 1.76 for predicting no change", "least_change_taken_as_resolved": "0.95 eV"}, "conduction offset": {"bar": "missed, with a mean error in a change of 0.70 eV, against a bar of 0.35 and 1.42 for predicting no change", "least_change_taken_as_resolved": "0.95 eV"}}}, "warnings": ["Nothing tests how far the two crystals would react in time, or whether this interface could be grown. Other faces, endings or oxygen contents can give very different values."], "caution": "Some of these results are doubtful; see the notes after them.", "substrate": {"formula": "SnO", "space_group": "P4/nmm", "lattice_lengths_A": [3.797, 3.797, 4.771], "face": "(001)", "cells_in_the_ending": 1, "outer_planes_before_relaxing": "Sn, O₂ at 1.2 Å, Sn at 2.3 Å", "on_the_relaxed_bare_face": "each element's outermost atom lies at a depth of 0.0 Å for Sn and 1.2 Å for O", "hse06_gap_eV": 0.24, "r2scan_rvv10_gap_without_spin_orbit_coupling_eV": -0.01, "spin_orbit_coupling_included": true, "bare_ionisation_energy_eV": 4.37, "bare_electron_affinity_eV": 4.12}, "film": {"formula": "InN", "space_group": "P6_3mc", "lattice_lengths_A": [3.54, 3.54, 5.723], "face": "(11-20)", "cells_in_the_ending": 1, "outer_planes_before_relaxing": "In₂N₂, In₂N₂ at 1.8 Å", "on_the_relaxed_bare_face": "each element's outermost atom lies at a depth of 0.0 Å for N and 0.2 Å for In", "note": "The lattice lengths are the unstrained crystal's, and the bare levels the strained film's.", "hse06_gap_eV": 0.68, "r2scan_rvv10_gap_without_spin_orbit_coupling_eV": 0.04, "spin_orbit_coupling_included": true, "bare_ionisation_energy_eV": 5.99, "bare_electron_affinity_eV": 5.3}, "fit": "2 cells of InN(11-20) on 5 of SnO(001), with [1-10-1] along [120], in 72.1 Å² and 204 atoms; the film is strained by +4.9% and −2.1% in the plane and −0.7% along its normal", "values": {"valence_offset_eV": -1.15, "conduction_offset_eV": -0.71, "work_of_separation_J_per_m2": 0.63, "shortest_distance_across_A": 2.2, "interface_dipole_eV": 0.47, "alignment": "a broken gap (type III), with the lower conduction edge in InN and the higher valence edge in SnO"}, "standard_errors": {"valence_offset_eV": 0.2, "conduction_offset_eV": 0.2, "interface_dipole_eV": 0.2}, "definitions": {"valence_offset_eV": "The film's valence edge less the substrate's.", "conduction_offset_eV": "The film's conduction edge less the substrate's.", "work_of_separation_J_per_m2": "The energy to part the interface into two relaxed slabs, with the film still strained.", "shortest_distance_across_A": "The shortest distance between an atom of the substrate and one of the film.", "interface_dipole_eV": "How far joining raises the film's levels against the substrate's, from where a common vacuum level puts them.", "standard_errors": "Rough allowances for tied endings, a field in a slab, charge in r²SCAN's bands or a semimetal's gap on the k-mesh. They aren't statistical, and leave out the method's own error."}, "search": ["the learned potential PET-MAD, with D3's dispersion, relaxed 32 placings, and has a work of separation of 0.58 J/m² for this one", "SnO ends, before relaxing and in one cell of its face, in Sn, O₂ at 1.2 Å, Sn at 2.3 Å", "InN ends, before relaxing and in one cell of its face, in In₂N₂, In₂N₂ at 1.8 Å"], "other_endings": [], "bonding": "shortest distance across 2.20 Å (N–Sn, the film's atom first); contacts within 1.17 times their covalent radii and 0.7 Å of both atoms' shortest: N–Sn 2.8 per nm² at 2.20–2.27 Å, In–Sn 4.2 per nm² at 2.80–2.95 Å", "structure": {"cell_A": [[3.797, 7.594, 0.0], [-7.594, 3.797, 0.0], [0.0, 0.0, 60.48]], "symbols": "Sn O O Sn Sn O O Sn Sn O O Sn Sn O O Sn Sn O O Sn Sn O O Sn Sn O O Sn Sn O O Sn Sn O O Sn Sn O O Sn Sn O O Sn Sn O O Sn Sn O O Sn Sn O O Sn Sn O O Sn Sn O O Sn Sn O O Sn Sn O O Sn Sn O O Sn Sn O O Sn Sn O O Sn Sn O O Sn Sn O O Sn Sn O O Sn Sn O O Sn In In N N In In N N In In N N In In N N In In N N In In N N In In N N In In N N In In N N In In N N In In N N In In N N In In N N In In N N In In N N In In N N In In N N In In N N In In N N In In N N In In N N In In N N In In N N In In N N In In N N In In N N", "substrate_atoms": 100, "positions_from_the_learned_potential_A": [[-3.8, 5.7, 7.61], [-3.8, 3.8, 8.77], [-1.9, 5.7, 8.77], [-1.9, 3.8, 9.93], [-3.8, 5.7, 12.52], [-3.8, 3.8, 13.67], [-1.9, 5.7, 13.67], [-1.9, 3.8, 14.82], [-3.8, 5.7, 17.29], [-3.8, 3.8, 18.44], [-1.9, 5.7, 18.44], [-1.9, 3.8, 19.59], [-3.8, 5.7, 22.06], [-3.8, 3.8, 23.21], [-1.9, 5.7, 23.21], [-1.9, 3.8, 24.36], [-3.57, 5.57, 27.22], [-3.63, 3.65, 28.59], [-1.87, 5.73, 28.71], [-2.05, 3.59, 29.99], [-3.8, 9.5, 7.61], [-3.8, 7.6, 8.77], [-1.9, 9.5, 8.77], [-1.9, 7.6, 9.93], [-3.8, 9.49, 12.52], [-3.8, 7.59, 13.67], [-1.9, 9.49, 13.67], [-1.9, 7.59, 14.82], [-3.8, 9.49, 17.29], [-3.8, 7.59, 18.44], [-1.9, 9.49, 18.44], [-1.9, 7.59, 19.59], [-3.8, 9.49, 22.06], [-3.8, 7.59, 23.21], [-1.9, 9.49, 23.21], [-1.9, 7.59, 24.36], [-3.8, 9.5, 26.86], [-3.99, 7.59, 27.75], [-1.86, 9.73, 27.67], [-1.79, 7.54, 29.87], [-0.0, 1.9, 7.61], [-0.01, 0.0, 8.77], [-5.7, 5.7, 8.77], [-5.7, 3.8, 9.93], [-0.0, 1.9, 12.52], [0.0, 0.0, 13.67], [-5.7, 5.7, 13.67], [-5.7, 3.8, 14.82], [-0.0, 1.9, 17.29], [0.0, 0.0, 18.44], [-5.7, 5.7, 18.44], [-5.7, 3.8, 19.59], [-0.0, 1.9, 22.06], [0.0, 0.0, 23.21], [-5.7, 5.7, 23.21], [-5.7, 3.8, 24.36], [-0.03, 1.91, 27.16], [3.7, 7.5, 28.25], [-5.61, 5.4, 28.09], [-5.74, 3.59, 29.13], [-0.0, 5.7, 7.61], [-0.01, 3.8, 8.77], [1.89, 5.7, 8.77], [1.89, 3.8, 9.93], [-0.0, 5.7, 12.52], [-0.0, 3.8, 13.67], [1.9, 5.7, 13.67], [1.9, 3.8, 14.82], [-0.0, 5.7, 17.29], [-0.0, 3.8, 18.44], [1.9, 5.7, 18.44], [1.9, 3.8, 19.59], [-0.0, 5.7, 22.06], [-0.0, 3.8, 23.21], [1.9, 5.7, 23.21], [1.9, 3.8, 24.36], [-0.07, 5.7, 27.38], [0.29, 3.74, 28.13], [1.82, 5.75, 28.45], [-5.5, 7.52, 29.17], [-3.8, 1.9, 7.61], [-0.01, 7.6, 8.77], [-1.9, 1.9, 8.77], [1.89, 7.6, 9.93], [-0.0, 9.49, 12.52], [-0.0, 7.59, 13.67], [-1.9, 1.9, 13.67], [1.9, 7.59, 14.82], [-0.0, 9.49, 17.29], [-0.0, 7.59, 18.44], [-1.9, 1.9, 18.44], [1.9, 7.59, 19.59], [-0.0, 9.49, 22.06], [-0.0, 7.59, 23.21], [-1.9, 1.9, 23.21], [1.9, 7.59, 24.36], [-3.6, 1.85, 27.27], [0.03, 7.77, 28.65], [-1.68, 1.92, 28.69], [2.05, 7.53, 29.52], [0.7, 8.48, 52.63], [0.15, 5.13, 52.63], [2.18, 4.79, 52.86], [-0.73, 6.98, 52.87], [-1.93, 7.44, 51.15], [2.87, 5.87, 51.15], [-0.68, 3.85, 51.12], [2.13, 7.95, 51.12], [0.94, 8.4, 49.33], [0.0, 4.92, 49.32], [2.16, 4.81, 49.36], [-0.72, 7.01, 49.37], [-1.9, 7.44, 47.6], [2.84, 5.86, 47.6], [-0.69, 3.84, 47.6], [2.14, 7.95, 47.6], [0.95, 8.39, 45.84], [-0.01, 4.91, 45.84], [2.16, 4.79, 45.84], [-0.71, 7.0, 45.84], [-1.9, 7.44, 44.08], [2.84, 5.86, 44.08], [-0.69, 3.84, 44.08], [2.14, 7.95, 44.08], [0.95, 8.39, 42.32], [-0.01, 4.91, 42.32], [2.16, 4.79, 42.32], [-0.71, 7.0, 42.32], [-1.9, 7.44, 40.56], [2.84, 5.86, 40.56], [-0.69, 3.84, 40.56], [2.14, 7.95, 40.56], [0.95, 8.39, 38.81], [-0.01, 4.91, 38.8], [2.16, 4.79, 38.8], [-0.71, 7.0, 38.81], [-1.9, 7.44, 37.05], [2.84, 5.86, 37.05], [-0.69, 3.84, 37.05], [2.14, 7.95, 37.05], [0.92, 8.41, 35.34], [0.01, 4.91, 35.31], [2.18, 4.79, 35.29], [-0.72, 7.01, 35.26], [-1.92, 7.43, 33.5], [2.85, 5.88, 33.52], [-0.72, 3.84, 33.57], [2.14, 7.95, 33.62], [0.91, 8.35, 31.96], [-0.02, 4.91, 31.85], [2.08, 4.88, 31.82], [-0.74, 6.96, 31.71], [-5.0, 6.58, 52.63], [-5.55, 3.23, 52.63], [-3.51, 2.89, 52.86], [-6.42, 5.08, 52.87], [-0.03, 1.74, 51.15], [-2.82, 3.97, 51.15], [-2.58, 9.55, 51.12], [-3.57, 6.05, 51.12], [-4.76, 6.5, 49.33], [-5.7, 3.02, 49.32], [-3.53, 2.91, 49.36], [-6.42, 5.11, 49.37], [0.0, 1.75, 47.6], [-2.86, 3.96, 47.6], [-2.59, 9.54, 47.6], [-3.55, 6.05, 47.6], [-4.74, 6.49, 45.84], [-5.7, 3.01, 45.84], [-3.54, 2.89, 45.84], [-6.4, 5.1, 45.84], [0.0, 1.75, 44.08], [-2.86, 3.96, 44.08], [-2.59, 9.54, 44.08], [-3.55, 6.05, 44.08], [-4.74, 6.49, 42.32], [-5.7, 3.01, 42.32], [-3.54, 2.89, 42.32], [-6.4, 5.1, 42.32], [0.0, 1.75, 40.56], [-2.86, 3.96, 40.56], [-2.59, 9.54, 40.56], [-3.55, 6.05, 40.56], [-4.74, 6.49, 38.81], [-5.7, 3.01, 38.8], [-3.54, 2.89, 38.8], [-6.4, 5.1, 38.81], [0.0, 1.75, 37.05], [-2.86, 3.96, 37.05], [-2.59, 9.54, 37.05], [-3.55, 6.05, 37.05], [-4.74, 6.49, 35.3], [-5.71, 3.02, 35.3], [-3.56, 2.91, 35.27], [-6.4, 5.1, 35.31], [-0.01, 1.75, 33.55], [-2.85, 3.96, 33.51], [-2.56, 9.54, 33.49], [-3.57, 6.05, 33.48], [-4.97, 6.61, 31.92], [-5.59, 3.14, 31.88], [-3.4, 2.85, 31.67], [-6.42, 5.1, 31.86]], "relaxed_positions_A": [[-3.8, 5.7, 7.61], [-3.8, 3.8, 8.77], [-1.9, 5.7, 8.77], [-1.9, 3.8, 9.93], [-3.8, 5.7, 12.52], [-3.8, 3.8, 13.67], [-1.9, 5.7, 13.67], [-1.9, 3.8, 14.82], [-3.8, 5.7, 17.29], [-3.8, 3.8, 18.44], [-1.9, 5.7, 18.44], [-1.9, 3.8, 19.59], [-3.8, 5.7, 22.06], [-3.8, 3.8, 23.21], [-1.9, 5.7, 23.21], [-1.9, 3.8, 24.36], [-3.59, 5.59, 27.19], [-3.64, 3.66, 28.56], [-1.87, 5.75, 28.66], [-2.04, 3.58, 29.95], [-3.8, 9.5, 7.61], [-3.8, 7.6, 8.77], [-1.9, 9.5, 8.77], [-1.9, 7.6, 9.93], [-3.8, 9.49, 12.52], [-3.8, 7.59, 13.67], [-1.9, 9.49, 13.67], [-1.9, 7.59, 14.82], [-3.8, 9.49, 17.29], [-3.8, 7.59, 18.44], [-1.9, 9.49, 18.44], [-1.9, 7.59, 19.59], [-3.8, 9.49, 22.06], [-3.8, 7.59, 23.21], [-1.9, 9.49, 23.21], [-1.9, 7.59, 24.36], [-3.74, 9.46, 26.78], [-4.02, 7.62, 27.78], [-1.86, 9.7, 27.66], [-1.78, 7.56, 29.85], [-0.0, 1.9, 7.61], [-0.01, 0.0, 8.77], [-5.7, 5.7, 8.77], [-5.7, 3.8, 9.93], [0.0, 1.9, 12.52], [0.0, 0.0, 13.67], [-5.7, 5.7, 13.67], [-5.7, 3.8, 14.82], [0.0, 1.9, 17.29], [0.0, 0.0, 18.44], [-5.7, 5.7, 18.44], [-5.7, 3.8, 19.59], [0.0, 1.9, 22.06], [0.0, 0.0, 23.21], [-5.7, 5.7, 23.21], [-5.7, 3.8, 24.36], [-0.03, 1.89, 27.07], [3.66, 7.42, 28.17], [-5.65, 5.36, 28.02], [-5.78, 3.58, 29.09], [-0.0, 5.7, 7.61], [-0.01, 3.8, 8.77], [1.89, 5.7, 8.77], [1.89, 3.8, 9.93], [0.0, 5.7, 12.52], [0.0, 3.8, 13.67], [1.9, 5.7, 13.67], [1.9, 3.8, 14.82], [0.0, 5.7, 17.29], [0.0, 3.8, 18.44], [1.9, 5.7, 18.44], [1.9, 3.8, 19.59], [0.0, 5.7, 22.06], [0.0, 3.8, 23.21], [1.9, 5.7, 23.21], [1.9, 3.8, 24.36], [-0.09, 5.7, 27.35], [0.29, 3.72, 28.01], [1.68, 5.74, 28.55], [-5.56, 7.52, 29.17], [-3.8, 1.9, 7.61], [-0.01, 7.6, 8.77], [-1.9, 1.9, 8.77], [1.89, 7.6, 9.93], [0.0, 9.49, 12.52], [0.0, 7.59, 13.67], [-1.9, 1.9, 13.67], [1.9, 7.59, 14.82], [0.0, 9.49, 17.29], [0.0, 7.59, 18.44], [-1.9, 1.9, 18.44], [1.9, 7.59, 19.59], [0.0, 9.49, 22.06], [0.0, 7.59, 23.21], [-1.9, 1.9, 23.21], [1.9, 7.59, 24.36], [-3.59, 1.86, 27.24], [0.03, 7.83, 28.64], [-1.65, 1.94, 28.62], [2.03, 7.55, 29.48], [0.7, 8.5, 52.61], [0.15, 5.15, 52.61], [2.19, 4.81, 52.84], [-0.72, 7.0, 52.85], [-1.93, 7.46, 51.13], [2.88, 5.9, 51.13], [-0.68, 3.87, 51.1], [2.13, 7.97, 51.1], [0.94, 8.42, 49.31], [0.0, 4.94, 49.3], [2.17, 4.83, 49.34], [-0.72, 7.03, 49.35], [-1.89, 7.47, 47.58], [2.84, 5.88, 47.58], [-0.69, 3.87, 47.58], [2.14, 7.98, 47.58], [0.96, 8.42, 45.82], [-0.0, 4.93, 45.82], [2.16, 4.82, 45.82], [-0.7, 7.03, 45.82], [-1.89, 7.47, 44.06], [2.84, 5.88, 44.06], [-0.69, 3.87, 44.06], [2.14, 7.98, 44.06], [0.96, 8.42, 42.3], [-0.0, 4.93, 42.3], [2.16, 4.82, 42.3], [-0.7, 7.03, 42.3], [-1.89, 7.47, 40.54], [2.84, 5.88, 40.54], [-0.69, 3.87, 40.54], [2.14, 7.98, 40.54], [0.96, 8.42, 38.79], [-0.0, 4.93, 38.78], [2.16, 4.82, 38.78], [-0.7, 7.03, 38.79], [-1.89, 7.47, 37.03], [2.84, 5.88, 37.03], [-0.69, 3.87, 37.03], [2.14, 7.98, 37.03], [0.92, 8.43, 35.32], [0.02, 4.94, 35.29], [2.19, 4.81, 35.27], [-0.72, 7.03, 35.25], [-1.91, 7.45, 33.48], [2.85, 5.9, 33.49], [-0.71, 3.87, 33.57], [2.15, 7.98, 33.62], [0.95, 8.35, 31.93], [-0.03, 4.94, 31.82], [2.08, 4.88, 31.79], [-0.72, 6.99, 31.69], [-5.0, 6.6, 52.61], [-5.55, 3.26, 52.61], [-3.51, 2.91, 52.84], [-6.42, 5.11, 52.85], [-0.03, 1.77, 51.13], [-2.82, 4.0, 51.13], [-2.58, 9.57, 51.1], [-3.57, 6.08, 51.1], [-4.75, 6.52, 49.31], [-5.69, 3.05, 49.3], [-3.53, 2.93, 49.34], [-6.41, 5.13, 49.35], [0.01, 1.77, 47.58], [-2.85, 3.98, 47.58], [-2.59, 9.56, 47.58], [-3.55, 6.08, 47.58], [-4.74, 6.52, 45.82], [-5.7, 3.03, 45.82], [-3.54, 2.92, 45.82], [-6.4, 5.13, 45.82], [0.01, 1.77, 44.06], [-2.85, 3.98, 44.06], [-2.59, 9.56, 44.06], [-3.55, 6.08, 44.06], [-4.74, 6.52, 42.3], [-5.7, 3.03, 42.3], [-3.54, 2.92, 42.3], [-6.4, 5.13, 42.3], [0.01, 1.77, 40.54], [-2.85, 3.98, 40.54], [-2.59, 9.56, 40.54], [-3.55, 6.08, 40.54], [-4.74, 6.52, 38.79], [-5.7, 3.03, 38.78], [-3.54, 2.92, 38.78], [-6.4, 5.13, 38.79], [0.01, 1.77, 37.03], [-2.85, 3.98, 37.03], [-2.59, 9.56, 37.03], [-3.55, 6.08, 37.03], [-4.73, 6.51, 35.27], [-5.71, 3.04, 35.27], [-3.56, 2.93, 35.25], [-6.39, 5.12, 35.3], [-0.0, 1.78, 33.54], [-2.84, 3.98, 33.48], [-2.56, 9.55, 33.47], [-3.55, 6.07, 33.46], [-4.97, 6.63, 31.91], [-5.58, 3.15, 31.85], [-3.37, 2.86, 31.64], [-6.39, 5.1, 31.88]], "largest_force_eV_per_A": 0.028}, "notes_on_the_results": {"warnings": ["r²SCAN all but closes SnO's gap, so its edges are less sure.", "r²SCAN all but closes InN's gap, so its edges are less sure.", "In r²SCAN's narrower gaps the two crystals' bands overlap, so charge that passes between them may make the offsets too small.", "The crystals have begun to react or mix, and the values include that. These atoms have lost at least half of their shortest bonds to their own crystal, and are bonded to the other: 1 Sn of SnO (from O to N)."]}, "run_times": ["structure search with the learned potential PET-MAD and D3 (204 atoms): 312 s on 16 vCPUs (AMD EPYC).", "r²SCAN+rVV10 potentials and edges of a bulk crystal in our DFT code, 2 runs (4 atoms): 4 to 7 s each on 16 vCPUs (AMD EPYC, Intel Xeon).", "HSE06 band edges of a bulk crystal in our DFT code, 2 runs (4 atoms): 6 to 8 s each on 16 vCPUs (AMD EPYC).", "r²SCAN+rVV10 relaxation of a slab in our DFT code, 3 runs (100 to 204 atoms): 81 to 666 s each on 16 vCPUs (Intel Xeon).", "r²SCAN+rVV10 single point of a slab in our DFT code (204 atoms): 338 s on 60 vCPUs (Intel Xeon).", "r²SCAN+rVV10 single point of a slab in our DFT code, 2 runs (100 to 104 atoms): 60 to 95 s each on 16 vCPUs (AMD EPYC)."]}